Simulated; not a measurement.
{"series": "Local modes of O_As–v_Ga in zinc-blende GaAs, by charge", "what_changes": "the charge", "about": "These values are gathered from the members' own records, and the series may have further members that aren't given here. A pair of members is compared in the methods that have both. The methods disagree on it if two put it in opposite orders, each by more than any stated margin, and it's otherwise too close to tell if one is within that margin. Signs are counted likewise. A percentage is null where the mean size is within the margin. Agreement between methods doesn't show that they're right.", "quantities": [{"quantity": "the harmonic wavenumber of the highest local vibrational mode of the defect's light atoms and their neighbours, in cm⁻¹", "methods_and_checks": ["Plane-wave PAW DFT in VASP, by finite displacements, in cells of 64 to 224 sites. Each method relaxes the defect itself, on one fixed lattice. A mode counts as local only outside the host's phonon bands, so a defect with none may still vibrate faster than one whose mode lies in a gap between them. Another method's value is for the mode that is highest in r²SCAN, though it may not be that method's own highest. It's r²SCAN's value times their ratio, which may be from a smaller cell or fewer k-points. A small v is a vacancy. For modes of heavier atoms, r²SCAN passed a check against 45 measured lines in semiconductors, with none in an oxide. It found no mode for one. Its harmonic values of the rest were 2.0% off on average and 9% at worst, and its changes between defects in one host were 8% off, with the right sign in 269 of the 270 that were over 3%. HSE06 was about 2% off, and PBEsol and RPBE 3 to 4% too low."], "members": [{"member": "-2", "note": "In r²SCAN it lies 41% above the host's phonon bands. The light atom with the largest share is O (92%), which is nearest to Ga at 2.01 Å and Ga at 2.01 Å.", "r²SCAN": 403.0, "HSE06": 400.0, "PBEsol": 385.0, "RPBE": 386.0}, {"member": "0", "note": "In r²SCAN it lies 45% above the host's phonon bands. The light atom with the largest share is O (92%), which is nearest to Ga at 2.01 Å and Ga at 2.01 Å. Its spin is undecided. A small gap between its levels may soften it.", "r²SCAN": 413.0, "HSE06": 409.0, "PBEsol": 402.0, "RPBE": 400.0}], "agreement": {"margin": 10.0, "all methods": {"on_each_member's_sign": {"agree": 2, "disagree": 0}, "on_each_pair's_order": {"agree": 0, "disagree": 0, "too_close_to_tell": 1}}, "HSE06 against r²SCAN": {"on_each_member's_sign": {"agree": 2, "disagree": 0}, "on_each_pair's_order": {"agree": 0, "disagree": 0, "too_close_to_tell": 1}, "mean_difference": -3.5, "mean_absolute_difference_as_percent_of_the_mean_size": 0.9, "mean_absolute_difference_in_changes_between_members_as_percent_of_their_mean_size": null}, "PBEsol against r²SCAN": {"on_each_member's_sign": {"agree": 2, "disagree": 0}, "on_each_pair's_order": {"agree": 0, "disagree": 0, "too_close_to_tell": 1}, "mean_difference": -14.5, "mean_absolute_difference_as_percent_of_the_mean_size": 3.6, "mean_absolute_difference_in_changes_between_members_as_percent_of_their_mean_size": null}, "RPBE against r²SCAN": {"on_each_member's_sign": {"agree": 2, "disagree": 0}, "on_each_pair's_order": {"agree": 0, "disagree": 0, "too_close_to_tell": 1}, "mean_difference": -15.0, "mean_absolute_difference_as_percent_of_the_mean_size": 3.7, "mean_absolute_difference_in_changes_between_members_as_percent_of_their_mean_size": null}}}]}